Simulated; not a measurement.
{"formula": "Ra3PoSe2", "space_group": "P-3m1", "property": "band gap", "method": {"name": "HSE06, without phonons or spin–orbit coupling, but for the values that name the coupling", "program": "dft", "known_error": "We have no test against measurement on compounds of Po or At, and in our tests on 56 of Tl, Pb or Bi, HSE06 without spin–orbit coupling missed the measured gap by 0.5 eV on average, and was usually too wide."}, "notes": ["The change that spin–orbit coupling makes to the gap is from HSE06 made self-consistent with it.", "In our tests on 16 gaps under 4 eV, HSE06 with the coupling was 0.2 eV narrower than measured on average, and it can be 1 eV narrower in an ionic crystal.", "The remaining notes are on the crystal's structure and ground state.", "Nearly all the compounds of Po and Ra from which the hull is built are copies of like elements' compounds, so a missing competing phase is likelier than usual."], "values": {"band_gap_eV": 2.34, "gap_type": "indirect", "valence_top_at": "Γ", "conduction_bottom_at": "M", "least_direct_gap_eV": 2.48, "least_direct_gap_at": "Γ", "band_gap_with_spin_orbit_eV": 1.66, "least_direct_gap_with_spin_orbit_eV": 1.8}, "structure": {"cell": {"a": 4.929, "c": 12.126}, "sites": [["Ra", "1a", 0, 0, 0], ["Ra", "2d", "1/3", "2/3", 0.3157], ["Po", "1b", 0, 0, 0.5], ["Se", "2d", "1/3", "2/3", 0.842]], "relaxed_in": "r²SCAN+rVV10", "starting_structure": "a guess, made by putting other elements into another crystal's structure, with its cell estimated from like compounds, by learned potentials and a fit to DFT's volumes"}, "ground_state": {"method": "r²SCAN+rVV10", "program": "dft", "energy_above_hull_meV_per_atom": 17, "band_gap_eV": 1.95, "band_gap_with_spin_orbit_eV": 1.34, "magnetic_order": "none"}, "run_times": {"this_property": ["HSE06 single point with band energies (6 atoms, 50 k-points, bands at 2 k-points): 30 s on 16 vCPUs (Intel Xeon).", "HSE06 single point (6 atoms, 36 k-points): 11 s on 16 vCPUs (Intel Xeon).", "HSE06+SOC single point (6 atoms, 36 k-points): 24 min on 32 vCPUs (Intel Xeon).", "Together these used 13 vCPU-hours."]}}